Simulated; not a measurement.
{"formula": "FrCaBr3", "space_group": "Pm-3m", "property": "effective masses", "method": {"name": "r²SCAN+rVV10 without spin–orbit coupling or phonons, as the bare bands' conductivity masses, averaged over each edge's carriers at 300 K", "program": "The DFT code and BoltzTraP2 26.3.1", "known_error": "In our tests against HSE06 with spin–orbit coupling, r²SCAN's mean masses were 8% off for the electrons of 12 semiconductors and 13% off for the holes of nine, which were mostly too light."}, "notes": ["The distance to the next band is the least at one k-point, among the states within 0.1 eV of the edge.", "Spin–orbit coupling on its heavy atoms can change the masses markedly.", "Spin–orbit coupling splits a degenerate valence top, and in our tests on nine cubic crystals made the holes' density-of-states mass 1.8 times lighter.", "The remaining notes are on the crystal's structure and ground state.", "Nearly all the compounds of Fr from which the hull is built are copies of like elements' compounds, so a missing competing phase is likelier than usual.", "The gap of a halide in r²SCAN+rVV10 is typically 25 to 35% too narrow, by our tests."], "values": {"electron_mass_mₑ": 0.32, "electron_density_of_states_mass_mₑ": 0.32, "effective_density_of_conduction_states_at_300_K_per_cm3": 4.4e+18, "conduction_bottom_at": "Γ", "distance_to_the_next_conduction_band_eV": 0.21, "hole_mass_mₑ": 1.9, "hole_density_of_states_mass_mₑ": 7.3, "effective_density_of_valence_states_at_300_K_per_cm3": 4.9e+20, "valence_top_at": "R", "distance_to_the_next_valence_band_eV": 0.0}, "structure": {"cell": {"a": 5.674}, "sites": [["Fr", "1a", 0, 0, 0], ["Ca", "1b", 0.5, 0.5, 0.5], ["Br", "3c", 0, 0.5, 0.5]], "relaxed_in": "r²SCAN+rVV10", "starting_structure": "a guess, made by putting other elements into another crystal's structure, with its cell estimated from like compounds, by learned potentials and a fit to DFT's volumes"}, "ground_state": {"method": "r²SCAN+rVV10", "program": "dft", "energy_above_hull_meV_per_atom": 0, "magnetic_order": "none"}, "notes_on_the_results": {"notes": ["Three bands meet at the valence top, to within 5 meV."]}, "run_times": {"this_property": ["r²SCAN+rVV10 single point with band energies, 5 runs (5 atoms, 54 k-points): from 10 s (bands at 21 k-points) to 29 s (bands at 134 k-points) on 4 vCPUs (Intel Xeon), summing to 94 s.", "r²SCAN+rVV10 single point with band energies, 2 runs (5 atoms, 54 k-points, bands at 320 k-points): 11 to 13 s each on 16 vCPUs (Intel Xeon).", "BoltzTraP2, band interpolation and Boltzmann transport (5 atoms, 7 bands, 243 irreducible k-points): 7 s on 4 vCPUs (AMD EPYC).", "Together these used 13 vCPU-minutes."]}}